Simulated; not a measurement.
{"material": "Fm-3m CaO(100) on Pa-3 MgSe₂(100)", "family": "junctions of semiconductors and insulators", "design": {"substrate": "MgSe2", "film": "CaO", "fit": 1}, "method": "One abrupt interface between two stoichiometric slabs in vacuum, at 0 K, with the film strained to the substrate. Indices are on the axes of each space group's standard setting. Each crystal was relaxed beforehand in r²SCAN+rVV10 in VASP. The learned potential PET-MAD ranked its faces and endings, and with D3 chose the arrangement, and but for magnetic metals and some other magnets set the film's thinning and inner displacements and each slab's far face, which DFT holds as they are. r²SCAN+rVV10 in our DFT code (PAW, 480 eV, dipole correction) relaxed up to 6 Å on each side of the interface, and the same atoms of each slab alone, for up to three pairs of endings. The values are those of the pair with the highest work of separation less the cost of its two cuts, which is the potential's less what the bare slabs gain in DFT. Band edges are those of the unstrained bulk crystals in HSE06, plus any spin–orbit shift from r²SCAN in VASP, lined up by the atoms' potentials in each slab's middle, and followed to the interface along any field there.", "check_against_measurements": {"summary": "The valence offsets were compared with published measurements on 103 pairs, whatever face was measured, and the conduction offsets on 40, many of them derived from measured gaps. They were 0.91 and 0.93 eV off (root mean square). Half of the valence offsets were within 0.38 eV, but 19 missed by over 1 eV, and the worst by 3.9 eV. Sorted afterwards, those with a face that is said to be made neutral by a partly filled plane, or with a warning of a field, did no better than predicting no change, and those with a gap of over 6 eV were about 1.2 eV off. The work and the dipole are unchecked. About a fifth of the library was added after this comparison: most of its magnets, ordered alloys and semimetals, every crystal of over 24 atoms, and those with Pr, Nd or a noble gas.", "properties": {"valence offset": {"bar": "missed, with a mean error in a change of 0.92 eV, against a bar of 0.35 and 1.76 for predicting no change", "least_change_taken_as_resolved": "0.95 eV"}, "conduction offset": {"bar": "missed, with a mean error in a change of 0.70 eV, against a bar of 0.35 and 1.42 for predicting no change", "least_change_taken_as_resolved": "0.95 eV"}}}, "known_limit": "Our DFT code often warns that a k-mesh, which is shifted off Γ, lacks the crystal's symmetry. For 107 bulk crystals with that warning, the HSE06 gaps were within 0.1 eV of VASP's. Its effect on the slabs is untested.", "warnings": ["Nothing tests how far the two crystals would react in time, or whether this interface could be grown. Other faces, endings or oxygen contents can give very different values."], "substrate": {"formula": "MgSe2", "space_group": "Pa-3", "lattice_lengths_A": [6.441, 6.441, 6.441], "face": "(100)", "cells_in_the_ending": 1, "outer_planes_before_relaxing": "Se₂, Mg₂ at 0.7 Å, Se₂ at 1.4 Å", "on_the_relaxed_bare_face": "each element's outermost atom lies at a depth of 0.0 Å for Se and 0.9 Å for Mg", "hse06_gap_eV": 2.67, "r2scan_rvv10_gap_without_spin_orbit_coupling_eV": 2.09, "spin_orbit_coupling_included": true, "bare_ionisation_energy_eV": 5.95, "bare_electron_affinity_eV": 3.28}, "film": {"formula": "CaO", "space_group": "Fm-3m", "lattice_lengths_A": [4.793, 4.793, 4.793], "face": "(100)", "cells_in_the_ending": 1, "outer_planes_before_relaxing": "CaO, CaO at 2.4 Å", "on_the_relaxed_bare_face": "each element's outermost atom lies at a depth of 0.0 Å for Ca and 0.0 Å for O", "note": "The lattice lengths are the unstrained crystal's, and the bare levels the strained film's.", "hse06_gap_eV": 5.31, "r2scan_rvv10_gap_without_spin_orbit_coupling_eV": 4.16, "spin_orbit_coupling_included": false, "bare_ionisation_energy_eV": 4.66, "bare_electron_affinity_eV": -0.66}, "fit": "4 cells of CaO(100) on 1 of MgSe₂(100), with [01-1] along [010], in 41.5 Å² and 100 atoms; the film is strained by −5.0% and −5.0% in the plane and +2.7% along its normal", "values": {"valence_offset_eV": 0.77, "conduction_offset_eV": 3.41, "work_of_separation_J_per_m2": 0.39, "shortest_distance_across_A": 3.12, "interface_dipole_eV": -0.53, "alignment": "staggered (type II), with the lower conduction edge in MgSe₂ and the higher valence edge in CaO"}, "standard_errors": {}, "definitions": {"valence_offset_eV": "The film's valence edge less the substrate's.", "conduction_offset_eV": "The film's conduction edge less the substrate's.", "work_of_separation_J_per_m2": "The energy to part the interface into two relaxed slabs, with the film still strained.", "shortest_distance_across_A": "The shortest distance between an atom of the substrate and one of the film.", "interface_dipole_eV": "How far joining raises the film's levels against the substrate's, from where a common vacuum level puts them."}, "search": ["the learned potential PET-MAD, with D3's dispersion, relaxed 32 placings, and has a work of separation of 0.58 J/m² for this one", "MgSe₂ ends, before relaxing and in one cell of its face, in Se₂, Mg₂ at 0.7 Å, Se₂ at 1.4 Å", "CaO ends, before relaxing and in one cell of its face, in CaO, CaO at 2.4 Å"], "other_endings": [], "bonding": "shortest distance across 3.12 Å (Ca–Se, the film's atom first); contacts within 1.17 times their covalent radii and 0.7 Å of both atoms' shortest: Ca–Se 4.8 per nm² at 3.12 Å", "structure": {"cell_A": [[6.441, 0.0, 0.0], [0.0, 6.441, 0.0], [0.0, 0.0, 51.2]], "symbols": "Se Se Mg Mg Se Se Se Se Mg Mg Se Se Se Se Mg Mg Se Se Se Se Mg Mg Se Se Se Se Mg Mg Se Se Se Se Mg Mg Se Se Ca O Ca O Ca O Ca O Ca O Ca O Ca O Ca O Ca O Ca O Ca O Ca O Ca O Ca O Ca O Ca O Ca O Ca O Ca O Ca O Ca O Ca O Ca O Ca O Ca O Ca O Ca O Ca O Ca O Ca O Ca O Ca O", "substrate_atoms": 36, "positions_from_the_learned_potential_A": [[3.93, 4.03, 6.68], [5.73, 0.81, 6.69], [6.32, 3.25, 7.62], [3.34, 0.03, 7.62], [2.53, 2.61, 8.01], [0.69, 5.83, 8.01], [3.93, 5.73, 10.04], [5.73, 2.51, 10.04], [0.03, 6.42, 10.64], [3.18, 3.2, 10.63], [2.53, 0.69, 11.36], [0.69, 3.91, 11.36], [3.91, 3.91, 13.21], [5.76, 0.69, 13.21], [0.0, 3.22, 13.89], [3.22, 0.0, 13.89], [2.53, 2.53, 14.58], [0.69, 5.76, 14.58], [3.91, 5.76, 16.43], [5.76, 2.53, 16.43], [0.0, 0.0, 17.11], [3.22, 3.22, 17.11], [2.53, 0.69, 17.8], [0.69, 3.91, 17.8], [3.91, 3.92, 19.65], [5.75, 0.7, 19.65], [6.41, 3.22, 20.32], [3.25, 6.44, 20.32], [2.5, 2.52, 20.95], [0.72, 5.74, 20.95], [3.91, 5.82, 22.98], [5.76, 2.61, 22.98], [0.11, 0.03, 23.36], [3.11, 3.24, 23.35], [2.53, 0.76, 24.38], [0.71, 3.99, 24.37], [4.9, 1.29, 44.52], [3.29, 2.9, 44.46], [3.29, 2.91, 42.07], [4.9, 1.3, 42.05], [4.9, 1.3, 39.61], [3.29, 2.91, 39.61], [3.29, 2.91, 37.15], [4.9, 1.3, 37.15], [4.9, 1.3, 34.69], [3.29, 2.91, 34.69], [3.29, 2.91, 32.23], [4.9, 1.3, 32.23], [4.9, 1.3, 29.76], [3.29, 2.91, 29.81], [3.29, 2.9, 27.34], [4.91, 1.29, 27.42], [1.68, 1.29, 44.52], [0.07, 2.9, 44.46], [0.07, 2.91, 42.07], [1.68, 1.3, 42.05], [1.68, 1.3, 39.61], [0.07, 2.91, 39.61], [0.07, 2.91, 37.15], [1.68, 1.3, 37.15], [1.68, 1.3, 34.69], [0.07, 2.91, 34.69], [0.07, 2.91, 32.23], [1.68, 1.3, 32.23], [1.68, 1.3, 29.77], [0.07, 2.91, 29.84], [0.06, 2.92, 27.26], [1.66, 1.31, 27.45], [4.9, 4.51, 44.52], [3.29, 6.12, 44.46], [3.29, 6.13, 42.07], [4.9, 4.52, 42.05], [4.9, 4.52, 39.61], [3.29, 6.13, 39.61], [3.29, 6.13, 37.15], [4.9, 4.52, 37.15], [4.9, 4.52, 34.69], [3.29, 6.13, 34.69], [3.29, 6.13, 32.23], [4.9, 4.52, 32.23], [4.9, 4.52, 29.76], [3.29, 6.13, 29.84], [3.29, 6.14, 27.26], [4.88, 4.52, 27.42], [1.68, 4.51, 44.52], [0.07, 6.12, 44.46], [0.07, 6.13, 42.07], [1.68, 4.52, 42.05], [1.68, 4.52, 39.61], [0.07, 6.13, 39.61], [0.07, 6.13, 37.15], [1.68, 4.52, 37.15], [1.68, 4.52, 34.69], [0.07, 6.13, 34.69], [0.07, 6.13, 32.23], [1.68, 4.52, 32.23], [1.68, 4.52, 29.77], [0.07, 6.12, 29.82], [0.07, 6.12, 27.34], [1.69, 4.53, 27.44]], "relaxed_positions_A": [[3.93, 4.03, 6.68], [5.73, 0.81, 6.69], [6.32, 3.25, 7.62], [3.34, 0.03, 7.62], [2.53, 2.61, 8.01], [0.69, 5.83, 8.01], [3.93, 5.73, 10.04], [5.73, 2.51, 10.04], [0.03, 6.42, 10.64], [3.18, 3.2, 10.63], [2.53, 0.69, 11.36], [0.69, 3.91, 11.36], [3.91, 3.91, 13.21], [5.76, 0.69, 13.21], [0.0, 3.22, 13.89], [3.22, 0.0, 13.89], [2.53, 2.53, 14.58], [0.69, 5.76, 14.58], [3.91, 5.76, 16.43], [5.76, 2.53, 16.43], [0.0, 0.0, 17.11], [3.22, 3.22, 17.11], [2.53, 0.69, 17.8], [0.69, 3.91, 17.8], [3.91, 3.91, 19.65], [5.76, 0.69, 19.65], [6.41, 3.21, 20.38], [3.26, 6.43, 20.38], [2.51, 2.52, 20.98], [0.71, 5.75, 20.98], [3.91, 5.82, 22.98], [5.76, 2.6, 22.98], [0.12, 0.03, 23.42], [3.11, 3.25, 23.42], [2.55, 0.77, 24.43], [0.69, 3.99, 24.41], [4.9, 1.31, 44.49], [3.28, 2.92, 44.44], [3.29, 2.93, 42.05], [4.9, 1.32, 42.02], [4.89, 1.32, 39.59], [3.28, 2.93, 39.59], [3.28, 2.93, 37.13], [4.89, 1.32, 37.13], [4.89, 1.32, 34.67], [3.28, 2.93, 34.67], [3.28, 2.93, 32.21], [4.89, 1.32, 32.21], [4.9, 1.32, 29.76], [3.28, 2.92, 29.75], [3.29, 2.92, 27.35], [4.91, 1.31, 27.37], [1.68, 1.31, 44.49], [0.06, 2.92, 44.44], [0.07, 2.93, 42.05], [1.67, 1.32, 42.02], [1.67, 1.32, 39.59], [0.06, 2.93, 39.59], [0.06, 2.93, 37.13], [1.67, 1.32, 37.13], [1.67, 1.32, 34.67], [0.06, 2.93, 34.67], [0.06, 2.93, 32.21], [1.67, 1.32, 32.21], [1.67, 1.32, 29.76], [0.06, 2.93, 29.76], [0.05, 2.94, 27.27], [1.66, 1.33, 27.36], [4.9, 4.53, 44.49], [3.28, 6.14, 44.44], [3.29, 6.15, 42.05], [4.9, 4.54, 42.02], [4.89, 4.54, 39.59], [3.28, 6.15, 39.59], [3.28, 6.15, 37.13], [4.89, 4.54, 37.13], [4.89, 4.54, 34.67], [3.28, 6.15, 34.67], [3.28, 6.15, 32.21], [4.89, 4.54, 32.21], [4.89, 4.54, 29.76], [3.28, 6.15, 29.76], [3.29, 6.15, 27.27], [4.88, 4.54, 27.37], [1.68, 4.53, 44.49], [0.06, 6.14, 44.44], [0.07, 6.15, 42.05], [1.67, 4.54, 42.02], [1.67, 4.54, 39.59], [0.06, 6.15, 39.59], [0.06, 6.15, 37.13], [1.67, 4.54, 37.13], [1.67, 4.54, 34.67], [0.06, 6.15, 34.67], [0.06, 6.15, 32.21], [1.67, 4.54, 32.21], [1.68, 4.54, 29.76], [0.06, 6.14, 29.75], [0.06, 6.14, 27.34], [1.69, 4.54, 27.36]], "largest_force_eV_per_A": 0.05}, "notes_on_the_results": {"warnings": ["In the slab of CaO, the elements' potentials have shifted from the bulk's by amounts that differ by 0.50 eV, and their mean places its edges."]}, "run_times": ["structure search with the learned potential PET-MAD and D3 (100 atoms): 143 s on 16 vCPUs (AMD EPYC).", "r²SCAN+rVV10 potentials and edges of a bulk crystal in our DFT code, 2 runs (2 to 12 atoms): 4 to 12 s each on 16 vCPUs (AMD EPYC, Intel Xeon).", "HSE06 band edges of a bulk crystal in our DFT code, 2 runs (2 to 12 atoms): 9 to 14 s each on 16 vCPUs (AMD EPYC).", "r²SCAN+rVV10 relaxation of a slab in our DFT code, 3 runs (36 to 100 atoms): 50 to 903 s each on 16 vCPUs (AMD EPYC, Intel Xeon).", "r²SCAN+rVV10 single point of a slab in our DFT code, 3 runs (36 to 100 atoms): 24 to 398 s each on 16 vCPUs (AMD EPYC, Intel Xeon)."]}